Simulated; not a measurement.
{"formula": "Y6IrCl10", "space_group": "P-1", "property": "magnetic ground state among collinear orders", "method": {"name": "r²SCAN+rVV10", "program": "dft", "known_error": "On oxides and halides that come out as metals without a U in our tests, it told rightly whether a magnet has a net moment or is an antiferromagnet in 25 of 44, and gave moments to 32 of 38 that have no magnetic order. Its competing phases and elements may have used any of our builds. Put on one zero, their energies agreed within 0.13 meV per atom in nine of ten, but about one magnetic run in fifty ended in another state."}, "notes": ["The moments are spins alone, and a site's is that within a sphere whose radius is about 0.4 of its atom's shortest bond.", "A label such as Y1 counts that element's sites, in the structure's order.", "The values with spin–orbit coupling rest on a further run, with no atom moved and the spins started along c. All the others leave it out.", "Without a U, r²SCAN+rVV10 can turn an insulating oxide or halide with moments into a metal.", "r²SCAN+rVV10 can give a metal moments that are too large, or that the real one lacks, and can choose the wrong order."], "caution": "Some of these results are doubtful; see the notes after them.", "structure": {"cell": {"a": 7.027, "b": 8.723, "c": 8.774, "alpha": 110.49, "beta": 97.06, "gamma": 107.26}, "sites": [["Y", "2i", 0.021, 0.6863, 0.8959], ["Y", "2i", 0.1384, 0.0526, 0.7455], ["Y", "2i", 0.3852, 0.1545, 0.1994], ["Ir", "1a", 0, 0, 0], ["Cl", "2i", 0.0959, 0.374, 0.8326], ["Cl", "2i", 0.1936, 0.733, 0.638], ["Cl", "2i", 0.2562, 0.0839, 0.4605], ["Cl", "2i", 0.3716, 0.4743, 0.2874], ["Cl", "2i", 0.4445, 0.8232, 0.0787]], "relaxed_in": "r²SCAN+rVV10", "starting_structure": "a guess, made by putting other elements into another crystal's structure, and relaxing or resizing it with learned potentials"}, "values": {"magnetic_order": "ferromagnetic", "kind_of_order_is_decided_in_this_method": true, "net_moment_μB_per_formula_unit": 1.0, "magnetisation_T": 0.025, "site_moments_μB": {"Y1": 0.05, "Y2": 0.05, "Y3": 0.04, "Ir": -0.04}, "spin_polarisation_at_fermi_level_percent": -84, "with_spin_orbit": {"net_spin_moment_μB_per_formula_unit": 0.9}, "without_it_on_the_same_k_points": {"net_spin_moment_μB_per_formula_unit": 1.0}, "list_of_orders": [{"order": "parallel spins", "energy_meV_per_magnetic_atom": 0}, {"order": "no moments", "energy_meV_per_magnetic_atom": 14.5}]}, "ground_state": {"method": "r²SCAN+rVV10", "program": "dft", "energy_above_hull_meV_per_atom": 0}, "notes_on_the_results": {"notes": ["By their coarse meshes of k-points, the list's energies can be several meV off.", "The polarisation is averaged over about 0.1 eV, and is negative since it favours the minority spin.", "The pairs that Cl bridges at over 140° are Y–Cl–Y at 5.56 Å (174 to 175°) and 5.69 Å (178°), all parallel.", "This is the lowest state found from eight collinear starts. The list's distances and energies, per Y or Ir atom, are from rougher runs with fewer k-points, on the structure relaxed from parallel spins. With the two compared states relaxed and with the full k-points, the best other state lies 10.5 meV per Y or Ir atom higher.", "The ground state's Fermi level lies about 0.2 eV below a gap of about 0.8 eV, with 1 hole between them for every 17 atoms. The majority spin has a gap of 1.02 eV, with the Fermi level within 0.05 eV of its lower edge.", "Spin–orbit coupling takes the ground state's density of states at the Fermi level from 0.09 to 0.12 per eV per atom."]}}